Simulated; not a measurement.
{"series": "On the (110) face of a rutile dioxide, SO₂Cl₂ hands one Cl to a metal atom, while the rest of it bonds to an O atom", "what_changes": "the compound", "about": "These values are gathered from the members' own records, and the series may have further members that aren't given here. A pair of members is compared in the methods that have both. The methods disagree on it if two put it in opposite orders, each by more than any stated margin, and it's otherwise too close to tell if one is within that margin. Signs are counted likewise. A percentage is null where the mean size is within the margin. Agreement between methods doesn't show that they're right.", "quantities": [{"quantity": "the barrier from the lowest earlier minimum on the surface to the saddle, in eV", "methods_and_checks": ["A model of a step in thermal atomic layer etching. Materials and reagents are varied systematically, so this pair needn't be a known or workable etch. A star marks what is bound to the surface. Each gas is the one written molecule, though some would condense or form dimers, as those of Al and Ga do strongly. Plane-wave PAW DFT on slabs in the DFT code, with no zero-point terms. A learned potential proposed the structures, r²SCAN+rVV10 converged them, and any other method is a single point on those. This sort of step hasn't been checked against measurements on surfaces. RPBE has no dispersion term, so can put a state that dispersion binds, as it does a large adsorbed molecule, far too high. The methods' agreement is therefore also counted without it. A search with twice the effort and another seed led DFT to a highest saddle or a product over 0.1 eV lower in 8 of 28 repeated cases (by up to 1.19 eV), and to another sort of outcome in 3. On bare oxides alone, it found a lower one in 4 of 7. Products in which the halogen has also taken the site of one of the surface's O weren't sought, so the series leave out the few that turned up. "], "members": [{"member": "SnO₂", "note": "O* + SO₂Cl₂ → O–SO₂Cl* + Cl*. S goes to a bridging O that isn't bonded to that Sn atom. No path was converged up to one of its minima, so a higher saddle may lie there. Its own record lists a doubt. It counts from the gas bound at another site.", "r²SCAN+rVV10": 1.2, "HSE06-D3(BJ)": 1.38, "rev-vdW-DF2": 0.98, "RPBE": 0.96, "ωB97M-V": 1.63}, {"member": "TiO₂", "note": "O* + SO₂Cl₂ → O–SO₂Cl* + Cl*. S goes to a bridging O that isn't bonded to that Ti atom. No path was converged up to one of its minima, so a higher saddle may lie there. Its own record lists a doubt. It counts from the gas bound at another site.", "r²SCAN+rVV10": 1.76, "HSE06-D3(BJ)": 1.92, "rev-vdW-DF2": 1.56, "RPBE": 1.59, "ωB97M-V": 2.16}], "agreement": {"margin": 0.03, "all methods but RPBE": {"on_each_member's_sign": {"agree": 2, "disagree": 0}, "on_each_pair's_order": {"agree": 1, "disagree": 0}}, "all methods": {"on_each_member's_sign": {"agree": 2, "disagree": 0}, "on_each_pair's_order": {"agree": 1, "disagree": 0}}, "HSE06-D3(BJ) against r²SCAN+rVV10": {"on_each_member's_sign": {"agree": 2, "disagree": 0}, "on_each_pair's_order": {"agree": 1, "disagree": 0}, "mean_difference": 0.17, "mean_absolute_difference_as_percent_of_the_mean_size": 11.5, "mean_absolute_difference_in_changes_between_members_as_percent_of_their_mean_size": 3.6}, "rev-vdW-DF2 against r²SCAN+rVV10": {"on_each_member's_sign": {"agree": 2, "disagree": 0}, "on_each_pair's_order": {"agree": 1, "disagree": 0}, "mean_difference": -0.21, "mean_absolute_difference_as_percent_of_the_mean_size": 14.2, "mean_absolute_difference_in_changes_between_members_as_percent_of_their_mean_size": 3.6}, "ωB97M-V against r²SCAN+rVV10": {"on_each_member's_sign": {"agree": 2, "disagree": 0}, "on_each_pair's_order": {"agree": 1, "disagree": 0}, "mean_difference": 0.415, "mean_absolute_difference_as_percent_of_the_mean_size": 28.0, "mean_absolute_difference_in_changes_between_members_as_percent_of_their_mean_size": 5.4}, "RPBE against r²SCAN+rVV10": {"on_each_member's_sign": {"agree": 2, "disagree": 0}, "on_each_pair's_order": {"agree": 1, "disagree": 0}, "mean_difference": -0.205, "mean_absolute_difference_as_percent_of_the_mean_size": 13.9, "mean_absolute_difference_in_changes_between_members_as_percent_of_their_mean_size": 12.5}}}, {"quantity": "the largest rise on the whole way from the reactants to the products, any desorption included, in eV", "methods_and_checks": ["A model of a step in thermal atomic layer etching. Materials and reagents are varied systematically, so this pair needn't be a known or workable etch. A star marks what is bound to the surface. Each gas is the one written molecule, though some would condense or form dimers, as those of Al and Ga do strongly. Plane-wave PAW DFT on slabs in the DFT code, with no zero-point terms. A learned potential proposed the structures, r²SCAN+rVV10 converged them, and any other method is a single point on those. This sort of step hasn't been checked against measurements on surfaces. RPBE has no dispersion term, so can put a state that dispersion binds, as it does a large adsorbed molecule, far too high. The methods' agreement is therefore also counted without it. A search with twice the effort and another seed led DFT to a highest saddle or a product over 0.1 eV lower in 8 of 28 repeated cases (by up to 1.19 eV), and to another sort of outcome in 3. On bare oxides alone, it found a lower one in 4 of 7. Products in which the halogen has also taken the site of one of the surface's O weren't sought, so the series leave out the few that turned up. "], "members": [{"member": "SnO₂", "note": "O* + SO₂Cl₂ → O–SO₂Cl* + Cl*. S goes to a bridging O that isn't bonded to that Sn atom. No path was converged up to one of its minima, so a higher saddle may lie there. Its own record lists a doubt. It counts from the gas bound at another site.", "r²SCAN+rVV10": 1.2, "HSE06-D3(BJ)": 1.38, "rev-vdW-DF2": 0.98, "RPBE": 1.06, "ωB97M-V": 1.63}, {"member": "TiO₂", "note": "O* + SO₂Cl₂ → O–SO₂Cl* + Cl*. S goes to a bridging O that isn't bonded to that Ti atom. No path was converged up to one of its minima, so a higher saddle may lie there. Its own record lists a doubt. It counts from the gas bound at another site.", "r²SCAN+rVV10": 1.76, "HSE06-D3(BJ)": 1.92, "rev-vdW-DF2": 1.56, "RPBE": 1.85, "ωB97M-V": 2.16}], "agreement": {"margin": 0.03, "all methods but RPBE": {"on_each_member's_sign": {"agree": 2, "disagree": 0}, "on_each_pair's_order": {"agree": 1, "disagree": 0}}, "all methods": {"on_each_member's_sign": {"agree": 2, "disagree": 0}, "on_each_pair's_order": {"agree": 1, "disagree": 0}}, "HSE06-D3(BJ) against r²SCAN+rVV10": {"on_each_member's_sign": {"agree": 2, "disagree": 0}, "on_each_pair's_order": {"agree": 1, "disagree": 0}, "mean_difference": 0.17, "mean_absolute_difference_as_percent_of_the_mean_size": 11.5, "mean_absolute_difference_in_changes_between_members_as_percent_of_their_mean_size": 3.6}, "rev-vdW-DF2 against r²SCAN+rVV10": {"on_each_member's_sign": {"agree": 2, "disagree": 0}, "on_each_pair's_order": {"agree": 1, "disagree": 0}, "mean_difference": -0.21, "mean_absolute_difference_as_percent_of_the_mean_size": 14.2, "mean_absolute_difference_in_changes_between_members_as_percent_of_their_mean_size": 3.6}, "ωB97M-V against r²SCAN+rVV10": {"on_each_member's_sign": {"agree": 2, "disagree": 0}, "on_each_pair's_order": {"agree": 1, "disagree": 0}, "mean_difference": 0.415, "mean_absolute_difference_as_percent_of_the_mean_size": 28.0, "mean_absolute_difference_in_changes_between_members_as_percent_of_their_mean_size": 5.4}, "RPBE against r²SCAN+rVV10": {"on_each_member's_sign": {"agree": 2, "disagree": 0}, "on_each_pair's_order": {"agree": 1, "disagree": 0}, "mean_difference": -0.025, "mean_absolute_difference_as_percent_of_the_mean_size": 7.8, "mean_absolute_difference_in_changes_between_members_as_percent_of_their_mean_size": 41.1}}}, {"quantity": "the saddle's energy from the gas, in eV", "methods_and_checks": ["A model of a step in thermal atomic layer etching. Materials and reagents are varied systematically, so this pair needn't be a known or workable etch. A star marks what is bound to the surface. Each gas is the one written molecule, though some would condense or form dimers, as those of Al and Ga do strongly. Plane-wave PAW DFT on slabs in the DFT code, with no zero-point terms. A learned potential proposed the structures, r²SCAN+rVV10 converged them, and any other method is a single point on those. This sort of step hasn't been checked against measurements on surfaces. RPBE has no dispersion term, so can put a state that dispersion binds, as it does a large adsorbed molecule, far too high. The methods' agreement is therefore also counted without it. A search with twice the effort and another seed led DFT to a highest saddle or a product over 0.1 eV lower in 8 of 28 repeated cases (by up to 1.19 eV), and to another sort of outcome in 3. On bare oxides alone, it found a lower one in 4 of 7. Products in which the halogen has also taken the site of one of the surface's O weren't sought, so the series leave out the few that turned up. "], "members": [{"member": "SnO₂", "note": "O* + SO₂Cl₂ → O–SO₂Cl* + Cl*. S goes to a bridging O that isn't bonded to that Sn atom. No path was converged up to one of its minima, so a higher saddle may lie there. Its own record lists a doubt.", "r²SCAN+rVV10": -0.04, "HSE06-D3(BJ)": 0.11, "rev-vdW-DF2": 0.09, "RPBE": 1.06, "ωB97M-V": 0.2}, {"member": "TiO₂", "note": "O* + SO₂Cl₂ → O–SO₂Cl* + Cl*. S goes to a bridging O that isn't bonded to that Ti atom. No path was converged up to one of its minima, so a higher saddle may lie there. Its own record lists a doubt.", "r²SCAN+rVV10": 0.76, "HSE06-D3(BJ)": 0.84, "rev-vdW-DF2": 0.78, "RPBE": 1.85, "ωB97M-V": 1.06}], "agreement": {"margin": 0.03, "all methods but RPBE": {"on_each_member's_sign": {"agree": 1, "disagree": 1}, "on_each_pair's_order": {"agree": 1, "disagree": 0}}, "all methods": {"on_each_member's_sign": {"agree": 1, "disagree": 1}, "on_each_pair's_order": {"agree": 1, "disagree": 0}}, "HSE06-D3(BJ) against r²SCAN+rVV10": {"on_each_member's_sign": {"agree": 1, "disagree": 1}, "on_each_pair's_order": {"agree": 1, "disagree": 0}, "mean_difference": 0.115, "mean_absolute_difference_as_percent_of_the_mean_size": 28.7, "mean_absolute_difference_in_changes_between_members_as_percent_of_their_mean_size": 8.8}, "rev-vdW-DF2 against r²SCAN+rVV10": {"on_each_member's_sign": {"agree": 1, "disagree": 1}, "on_each_pair's_order": {"agree": 1, "disagree": 0}, "mean_difference": 0.075, "mean_absolute_difference_as_percent_of_the_mean_size": 18.8, "mean_absolute_difference_in_changes_between_members_as_percent_of_their_mean_size": 13.7}, "ωB97M-V against r²SCAN+rVV10": {"on_each_member's_sign": {"agree": 1, "disagree": 1}, "on_each_pair's_order": {"agree": 1, "disagree": 0}, "mean_difference": 0.27, "mean_absolute_difference_as_percent_of_the_mean_size": 67.5, "mean_absolute_difference_in_changes_between_members_as_percent_of_their_mean_size": 7.5}, "RPBE against r²SCAN+rVV10": {"on_each_member's_sign": {"agree": 1, "disagree": 1}, "on_each_pair's_order": {"agree": 1, "disagree": 0}, "mean_difference": 1.1, "mean_absolute_difference_as_percent_of_the_mean_size": 273.8, "mean_absolute_difference_in_changes_between_members_as_percent_of_their_mean_size": 1.3}}}, {"quantity": "the adsorption energy, in eV", "methods_and_checks": ["A model of a step in thermal atomic layer etching. Materials and reagents are varied systematically, so this pair needn't be a known or workable etch. A star marks what is bound to the surface. Each gas is the one written molecule, though some would condense or form dimers, as those of Al and Ga do strongly. Plane-wave PAW DFT on slabs in the DFT code, with no zero-point terms. A learned potential proposed the structures, r²SCAN+rVV10 converged them, and any other method is a single point on those. This sort of step hasn't been checked against measurements on surfaces. RPBE has no dispersion term, so can put a state that dispersion binds, as it does a large adsorbed molecule, far too high. The methods' agreement is therefore also counted without it. A search with twice the effort and another seed led DFT to a highest saddle or a product over 0.1 eV lower in 8 of 28 repeated cases (by up to 1.19 eV), and to another sort of outcome in 3. On bare oxides alone, it found a lower one in 4 of 7. Products in which the halogen has also taken the site of one of the surface's O weren't sought, so the series leave out the few that turned up. "], "members": [{"member": "SnO₂", "note": "O* + SO₂Cl₂ → O–SO₂Cl* + Cl*. Its own record lists a doubt.", "r²SCAN+rVV10": -1.24, "HSE06-D3(BJ)": -1.27, "rev-vdW-DF2": -0.89, "RPBE": 0.1, "ωB97M-V": -1.43}, {"member": "TiO₂", "note": "O* + SO₂Cl₂ → O–SO₂Cl* + Cl*. Its own record lists a doubt.", "r²SCAN+rVV10": -1.0, "HSE06-D3(BJ)": -1.08, "rev-vdW-DF2": -0.78, "RPBE": 0.26, "ωB97M-V": -1.1}], "agreement": {"margin": 0.03, "all methods but RPBE": {"on_each_member's_sign": {"agree": 2, "disagree": 0}, "on_each_pair's_order": {"agree": 1, "disagree": 0}}, "all methods": {"on_each_member's_sign": {"agree": 0, "disagree": 2}, "on_each_pair's_order": {"agree": 1, "disagree": 0}}, "HSE06-D3(BJ) against r²SCAN+rVV10": {"on_each_member's_sign": {"agree": 2, "disagree": 0}, "on_each_pair's_order": {"agree": 1, "disagree": 0}, "mean_difference": -0.055, "mean_absolute_difference_as_percent_of_the_mean_size": 4.9, "mean_absolute_difference_in_changes_between_members_as_percent_of_their_mean_size": 20.8}, "rev-vdW-DF2 against r²SCAN+rVV10": {"on_each_member's_sign": {"agree": 2, "disagree": 0}, "on_each_pair's_order": {"agree": 1, "disagree": 0}, "mean_difference": 0.285, "mean_absolute_difference_as_percent_of_the_mean_size": 25.4, "mean_absolute_difference_in_changes_between_members_as_percent_of_their_mean_size": 54.2}, "ωB97M-V against r²SCAN+rVV10": {"on_each_member's_sign": {"agree": 2, "disagree": 0}, "on_each_pair's_order": {"agree": 1, "disagree": 0}, "mean_difference": -0.145, "mean_absolute_difference_as_percent_of_the_mean_size": 12.9, "mean_absolute_difference_in_changes_between_members_as_percent_of_their_mean_size": 37.5}, "RPBE against r²SCAN+rVV10": {"on_each_member's_sign": {"agree": 0, "disagree": 2}, "on_each_pair's_order": {"agree": 1, "disagree": 0}, "mean_difference": 1.3, "mean_absolute_difference_as_percent_of_the_mean_size": 116.1, "mean_absolute_difference_in_changes_between_members_as_percent_of_their_mean_size": 33.3}}}, {"quantity": "the reaction energy, in eV", "methods_and_checks": ["A model of a step in thermal atomic layer etching. Materials and reagents are varied systematically, so this pair needn't be a known or workable etch. A star marks what is bound to the surface. Each gas is the one written molecule, though some would condense or form dimers, as those of Al and Ga do strongly. Plane-wave PAW DFT on slabs in the DFT code, with no zero-point terms. A learned potential proposed the structures, r²SCAN+rVV10 converged them, and any other method is a single point on those. This sort of step hasn't been checked against measurements on surfaces. RPBE has no dispersion term, so can put a state that dispersion binds, as it does a large adsorbed molecule, far too high. The methods' agreement is therefore also counted without it. A search with twice the effort and another seed led DFT to a highest saddle or a product over 0.1 eV lower in 8 of 28 repeated cases (by up to 1.19 eV), and to another sort of outcome in 3. On bare oxides alone, it found a lower one in 4 of 7. Products in which the halogen has also taken the site of one of the surface's O weren't sought, so the series leave out the few that turned up. "], "members": [{"member": "SnO₂", "note": "O* + SO₂Cl₂ → O–SO₂Cl* + Cl*. It's to the lowest product that was found, and not the path's own. Its own record lists a doubt.", "r²SCAN+rVV10": -3.05, "HSE06-D3(BJ)": -3.23, "rev-vdW-DF2": -2.42, "RPBE": -1.23, "ωB97M-V": -3.35}, {"member": "TiO₂", "note": "O* + SO₂Cl₂ → O–SO₂Cl* + Cl*. Its own record lists a doubt.", "r²SCAN+rVV10": -2.36, "HSE06-D3(BJ)": -2.57, "rev-vdW-DF2": -1.96, "RPBE": -0.76, "ωB97M-V": -2.53}], "agreement": {"margin": 0.03, "all methods but RPBE": {"on_each_member's_sign": {"agree": 2, "disagree": 0}, "on_each_pair's_order": {"agree": 1, "disagree": 0}}, "all methods": {"on_each_member's_sign": {"agree": 2, "disagree": 0}, "on_each_pair's_order": {"agree": 1, "disagree": 0}}, "HSE06-D3(BJ) against r²SCAN+rVV10": {"on_each_member's_sign": {"agree": 2, "disagree": 0}, "on_each_pair's_order": {"agree": 1, "disagree": 0}, "mean_difference": -0.195, "mean_absolute_difference_as_percent_of_the_mean_size": 7.2, "mean_absolute_difference_in_changes_between_members_as_percent_of_their_mean_size": 4.3}, "rev-vdW-DF2 against r²SCAN+rVV10": {"on_each_member's_sign": {"agree": 2, "disagree": 0}, "on_each_pair's_order": {"agree": 1, "disagree": 0}, "mean_difference": 0.515, "mean_absolute_difference_as_percent_of_the_mean_size": 19.0, "mean_absolute_difference_in_changes_between_members_as_percent_of_their_mean_size": 33.3}, "ωB97M-V against r²SCAN+rVV10": {"on_each_member's_sign": {"agree": 2, "disagree": 0}, "on_each_pair's_order": {"agree": 1, "disagree": 0}, "mean_difference": -0.235, "mean_absolute_difference_as_percent_of_the_mean_size": 8.7, "mean_absolute_difference_in_changes_between_members_as_percent_of_their_mean_size": 18.8}, "RPBE against r²SCAN+rVV10": {"on_each_member's_sign": {"agree": 2, "disagree": 0}, "on_each_pair's_order": {"agree": 1, "disagree": 0}, "mean_difference": 1.71, "mean_absolute_difference_as_percent_of_the_mean_size": 63.2, "mean_absolute_difference_in_changes_between_members_as_percent_of_their_mean_size": 31.9}}}]}